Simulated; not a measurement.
{"reaction": "Rh(EtCp)(chd) + SiH4 → Rh(SiH3)(chd) + EtCpH", "what": "Silylation in the gas: the SiH3 of SiH4 takes the place of EtCp on Rh, and that leaves with its H.", "abbreviations": {"EtCpH": "1-ethylcyclopentadiene, C7H10", "EtCp": "ethylcyclopentadienyl, C7H9", "chd": "1,3-cyclohexadiene, C6H8"}, "about": "One reaction of two uncharged molecules in the gas. The first is a precursor for atomic layer or chemical vapour deposition, a fragment of one or the product of its earlier exchanges, and the other a co-reactant, etchant, by-product or radical that it may meet. Such reactions run where doses overlap, and are only analogues of those on a surface. The reaction was listed by rule, so the same pair may react faster in another way, and its molecules may never have been made. Each is taken as a monomer, though some, such as BH3 and many of Al's, dimerise. Formulas show which atoms are joined, and no multiple bonds.", "method": {"program": "PySCF 2.15.1, in Gaussian basis sets with density fitting. Elements beyond Kr have scalar-relativistic core potentials, and lighter ones no relativity.", "search": "The learned potential OrbMol-v2 searched each molecule's shapes, conformers and spins. It sought the path from random guesses with the bonds half made, and by drawing the free molecules together, and followed each saddle down on both sides. Isomers of one complex are taken to interconvert freely.", "structures": "The lowest few forms of each molecule and the lowest path's saddles were relaxed in ωB97X-D3(BJ), in def2-TZVP with def2-SVP on C and H. So were that path's intermediates, and the reactants' complex and the deepest one where the potential binds them by over 34 kJ/mol, in one whole spin. That functional also gave the harmonic vibrations (by finite differences), the dipoles, the Mayer bond orders and the Hirshfeld charges, whose free atoms are spherical, spin-restricted Hartree–Fock ones.", "energies": "Single points on those structures in def2-TZVPD, with no counterpoise correction. ωB97M-V is the main method, and each molecule has the spin that is lowest in it. Open shells are unrestricted, and so is a singlet saddle, pair's complex or molecule with a partly filled d shell, where ωB97X-D3(BJ) finds that lower. Those states were tested for stability only in that functional, from which the others start. The d⁰ molecules of Cr, Ru and Os were tested too, unless a doubt says otherwise, but are taken as open shells only where all four functionals prefer that by 8 kJ/mol or more, since exact exchange favours it. Other singlet molecules are restricted and untested. r²SCAN has no exact exchange, and usually puts barriers too low. Spin–orbit coupling is left out, but for the levels of free O, OH and halogen atoms, which are from separate first-order PBE0 runs in our DFT code.", "thermal_terms": "Ideal gases at 1 bar, of rigid rotors with unscaled harmonic vibrations, each in one conformer. The entropy of modes under about 100 cm⁻¹ is damped by Grimme's formula. All the methods share these terms.", "rates": "Transition-state theory from the free reactants over each saddle, with Eckart's tunnelling. That is in series with their meeting, as hard spheres 5 Å across, and with the products' parting, by detailed balance with such a meeting (or for a single product, with its falling apart at kT/h). They're forward rates, in the limit of high pressure, with any complex in a steady state. An error of 10 kJ/mol changes one eightfold at 300 °C. The shared entropies' error can be tenfold too, and isn't in the spread."}, "known_errors": ["Against measurements on small molecules, ωB97M-V missed three of our five marks. Its reaction enthalpies are off by 7 kJ/mol on average (8%) in 27 cases with no transition metal, which passed, and by 20 (24%) in 14 with one, which missed. Its 16 rates of abstraction are off threefold on average, which passed. Its 12 other rates are off twentyfold, and their changes between like cases by 106%, which missed. The worst are its only two of transition metals: Ti(NMe2)4 with NH3 is ten million times too slow, for no known reason, and Fe(CO)4 with H2, which changes spin, 20,000 times too fast. Its 20 activation energies are off by 7 kJ/mol (42%), which missed. In that order CCSD(T), which lacks that Ti case, is off by 6%, 16%, elevenfold, eightfold and 21%. Four more cases have no calculated rate. Nearly all the rates are of silanes and germanes, and none is of Mo, W, Ru, Rh or Ir, nor of an exchange between centres, a silylation, an addition to an oxo or a transfer of O.", "In 47 random cases with a rate, most of them small, a separate search from other random starts gave one over ten times higher in 1 (2%), by 300,000 times, and over ten times lower in 2.", "DFT refines only the potential's lowest saddle for a stage, unless that fails. "], "molecules": {"Rh(EtCp)(chd)": {"spin": "singlet", "reacting_bonds": ["Rh–C 2.21 Å, order 0.38; summed over that group's 5 donor atoms, 1.84"], "charges_e": ["Rh +0.33"], "dipole_D": 0.2, "symmetry_number": 1}, "SiH4": {"spin": "singlet", "reacting_bonds": ["H–Si 1.48 Å, order 0.96"], "dipole_D": 0.0, "symmetry_number": 12}, "Rh(SiH3)(chd)": {"spin": "singlet", "reacting_bonds": ["Rh–Si 2.30 Å, order 0.99"], "charges_e": ["Rh +0.22"], "dipole_D": 4.32, "symmetry_number": 1}, "EtCpH": {"spin": "singlet", "reacting_bonds": ["H–C 1.11 Å, order 0.92"], "dipole_D": 0.76, "symmetry_number": 1}}, "reaction_enthalpy_at_298_K_kJ_mol": {"ωB97M-V": 195.9, "PW6B95-D3(BJ)": 195.3, "PBE0-D3(BJ)": 190.7, "r²SCAN-D4": 195.1, "range": "5.2 kJ/mol, 3% of their mean size", "signs": "agree"}, "of_which_zero_point_kJ_mol": 3.1, "reaction_entropy_at_298_K_J_mol_K": 69.6, "ωB97M-V_reaction_free_energy_at_1_bar_kJ_mol": {"100 °C": 169.9, "200 °C": 162.9, "300 °C": 155.9, "400 °C": 148.9}, "paths": [{"whole_spin": "singlet", "tries": 316, "path": "The lowest found. A lower one may exist.", "stages": [{"saddle_between": "the reactants' complex and an intermediate that of the reacting bonds has only the old Rh–C and the new Rh–Si, by descents on the potential, whose saddle is like this one", "imaginary_mode_cm-1": "248i", "enthalpy_over_the_free_reactants_at_298_K_kJ_mol": {"ωB97M-V": 130.2, "PW6B95-D3(BJ)": 129.3, "PBE0-D3(BJ)": 116.6, "r²SCAN-D4": 111.4, "range": "18.8 kJ/mol, 15% of their mean size", "signs": "agree"}, "of_which_zero_point_kJ_mol": 0.5, "entropy_at_298_K_J_mol_K": -135.7, "parting": ["Rh–C 2.14 Å, order 0.68; summed over that group's 5 donor atoms, 0.83", "H–Si 1.60 Å, order 0.67"], "forming": ["Rh–Si 2.41 Å, order 0.46", "H–C 2.70 Å, order 0.00"], "other_bonds_between_the_two": ["Rh–H 1.72 Å, order 0.32"], "charge_on_the_first_reactants_atoms_e": 0.0, "structure_Å": "Rh 0.00 0.00 0.00; C -4.29 -2.19 1.03; H -3.78 -3.10 0.67; H -4.61 -2.39 2.07; H -5.19 -2.05 0.42; C -3.37 -0.97 0.97; H -3.93 -0.08 1.30; H -3.10 -0.77 -0.09; C -2.11 -1.09 1.78; C -1.73 -2.13 2.59; H -2.26 -3.07 2.72; C -0.46 -1.79 3.22; H 0.09 -2.44 3.90; C -0.08 -0.54 2.82; H 0.80 0.01 3.15; C -1.07 -0.03 1.85; H -1.46 0.98 2.04; C 1.61 -0.65 -1.22; H 2.51 -0.03 -1.24; C 1.38 -1.59 -0.15; H 2.09 -1.70 0.67; C 0.12 -2.19 -0.11; H -0.16 -2.72 0.80; C -0.65 -2.54 -1.37; H -1.72 -2.64 -1.11; H -0.32 -3.54 -1.70; C -0.45 -1.50 -2.48; H -0.10 -1.97 -3.41; H -1.41 -1.02 -2.73; C 0.53 -0.41 -2.09; H 0.62 0.42 -2.79; Si -0.33 2.38 -0.05; H 0.91 2.10 0.74; H -1.32 3.10 0.79; H -1.16 1.12 -0.59; H -0.02 3.19 -1.25"}, {"saddle_between": "an intermediate that of the reacting bonds has only the old Rh–C and the new Rh–Si and the products' complex, by descents on the potential, whose saddle is like this one", "imaginary_mode_cm-1": "807i", "enthalpy_over_the_free_reactants_at_298_K_kJ_mol": {"ωB97M-V": 74.8, "PW6B95-D3(BJ)": 78.6, "PBE0-D3(BJ)": 61.7, "r²SCAN-D4": 54.5, "range": "24.1 kJ/mol, 36% of their mean size", "signs": "agree"}, "of_which_zero_point_kJ_mol": 1.6, "entropy_at_298_K_J_mol_K": -145.9, "parting": ["Rh–C 2.18 Å, order 0.41; summed over that group's 5 donor atoms, 1.60", "H–Si 2.83 Å, order 0.03"], "forming": ["Rh–Si 2.28 Å, order 0.95", "H–C 1.43 Å, order 0.55"], "other_bonds_between_the_two": ["Rh–H 1.68 Å, order 0.45"], "charge_on_the_first_reactants_atoms_e": 0.15, "structure_Å": "Rh 0.00 0.00 0.00; C -1.57 -3.55 2.77; H -1.94 -4.58 2.64; H -0.53 -3.62 3.12; H -2.16 -3.06 3.56; C -1.66 -2.77 1.45; H -2.70 -2.77 1.10; H -1.07 -3.29 0.67; C -1.19 -1.35 1.58; C 0.20 -0.98 1.95; H 0.86 -1.63 2.52; C 0.18 0.48 2.12; H 1.01 1.08 2.48; C -1.10 0.96 1.76; H -1.42 2.00 1.79; C -1.93 -0.18 1.44; H -2.97 -0.14 1.13; C -0.50 0.58 -1.96; H 0.13 1.38 -2.35; C -1.96 0.81 -2.14; H -2.29 1.85 -2.28; C -2.84 -0.19 -2.15; H -3.91 0.02 -2.29; C -2.43 -1.62 -1.90; H -3.09 -2.31 -2.44; H -2.57 -1.83 -0.83; C -0.97 -1.89 -2.29; H -0.63 -2.84 -1.84; H -0.91 -2.04 -3.38; C -0.01 -0.76 -1.95; H 1.01 -0.92 -2.32; Si 1.87 1.22 -0.44; H 1.63 2.70 -0.39; H 2.95 0.97 0.57; H 2.48 0.95 -1.77; H 0.93 -1.18 0.74"}], "lowest_complexes_found": [{"what": "an intermediate that of the reacting bonds has only the old Rh–C and the new Rh–Si", "enthalpy_over_the_free_reactants_at_298_K_kJ_mol": {"ωB97M-V": -22.3, "PW6B95-D3(BJ)": -13.2, "PBE0-D3(BJ)": -24.7, "r²SCAN-D4": -28.0, "range": "14.8 kJ/mol, 67% of their mean size", "signs": "agree"}, "entropy_at_298_K_J_mol_K": -153.4, "parting": ["Rh–C 2.18 Å, order 0.45; summed over that group's 5 donor atoms, 1.83", "H–Si 2.15 Å, order 0.20"], "forming": ["Rh–Si 2.29 Å, order 0.84", "H–C 2.90 Å, order 0.00"], "other_bonds_between_the_two": ["Rh–H 1.55 Å, order 0.72"], "charge_on_the_first_reactants_atoms_e": 0.2}]}], "rates": {"°C": [100, 200, 300, 400], "log10_rate_constant_cm3_per_molecule_and_s": {"ωB97M-V": [-33.4, -28.0, -25.2, -23.3], "PW6B95-D3(BJ)": [-33.3, -27.9, -25.1, -23.3], "PBE0-D3(BJ)": [-32.6, -27.0, -24.0, -22.3], "r²SCAN-D4": [-33.2, -27.4, -23.9, -21.9], "range": [0.8, 1.0, 1.3, 1.4]}, "ωB97M-V_log10_chance_per_collision": [-24.0, -18.7, -15.9, -14.1], "ωB97M-V_limited_at_300_°C_by": "a saddle", "ωB97M-V_tunnelling_factor_at_the_highest_saddle": [1.0, 1.0, 1.0, 1.0]}, "doubts": ["Some of these results are doubtful; see the notes after them."], "notes_on_the_results": {"doubts": ["On the potential the singlet saddle's descent towards the reactants stops in a strained form, about 120 kJ/mol over them. The way between the two wasn't sought, so the barrier may be higher."]}, "run_times": ["search over shapes, conformers and spins, with the learned potential OrbMol-v2 (31 atoms): 333 s on 16 vCPUs (AMD EPYC).", "ωB97X-D3(BJ) relaxations and vibrations, and single points in four functionals, in PySCF, 2 runs (19 to 31 atoms): 1,852 to 4,658 s each on 16 vCPUs (AMD EPYC).", "search over shapes, conformers and spins, with the learned potential OrbMol-v2, 3 runs (5 to 19 atoms): 13 to 48 s each on 4 vCPUs (AMD EPYC, Intel Xeon).", "ωB97X-D3(BJ) relaxations and vibrations, and single points in four functionals, in PySCF, 2 runs (5 to 17 atoms): 24 to 633 s each on 4 vCPUs (AMD EPYC).", "search for a reaction's path, with the learned potential OrbMol-v2, 2 runs (36 atoms): 1,893 to 4,605 s each on 16 vCPUs (AMD EPYC, Intel Xeon).", "ωB97X-D3(BJ) saddle search and vibrations, and single points in four functionals, in PySCF, 2 runs (36 atoms): 5,722 to 5,820 s each on 16 vCPUs (AMD EPYC).", "ωB97X-D3(BJ) relaxation of a complex, its vibrations, and single points in four functionals, in PySCF (36 atoms): 5,647 s on 16 vCPUs (Intel Xeon)."]}